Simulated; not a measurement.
{"formula": "Sr3GdSb3", "space_group": "Cc", "property": "magnetic ground state among collinear orders", "method": {"name": "r²SCAN+rVV10", "program": "dft", "known_error": "On compounds whose moments are Gd's in our tests, it told rightly whether a magnet has a net moment or is an antiferromagnet in 74 of 88, and gave a net moment to 14 of the 68 antiferromagnets. Its competing phases and elements may have used any of our builds. Put on one zero, their energies agreed within 0.13 meV per atom in nine of ten, but about one magnetic run in fifty ended in another state."}, "notes": ["The moments are spins alone, and a site's is that within a sphere whose radius is about 0.4 of its atom's shortest bond.", "The values with spin–orbit coupling rest on a further run, with no atom moved and the spins started along c. All the others leave it out.", "Without spin–orbit coupling, a narrow gap in r²SCAN+rVV10 of a compound of Sb, Te, Hg or Tl can be too wide as well as too narrow.", "With spin–orbit coupling a gap in r²SCAN+rVV10 is usually too narrow, so it needn't be nearer the real one than the gap without."], "caution": "Some of these results are doubtful; see the notes after them.", "values": {"magnetic_order": "antiferromagnetic", "kind_of_order_is_decided_in_this_method": true, "net_moment_μB_per_formula_unit": 0.0, "site_moments_μB": {"Gd": [7.08, -7.08]}, "with_spin_orbit": {"sizes_of_spin_moments_μB": {"Gd": 7.06}}, "without_it_on_the_same_k_points": {"sizes_of_spin_moments_μB": {"Gd": 7.08}}, "list_of_orders": [{"order": "the ground state's order (spins opposed in all of the Gd–Gd pairs at 4.66 Å and all at 6.50 Å)", "energy_meV_per_magnetic_atom": -1.3}, {"order": "spins opposed in half of the Gd–Gd pairs at 4.66 Å and all at 6.50 Å", "energy_meV_per_magnetic_atom": -0.9}, {"order": "spins opposed in none of the Gd–Gd pairs at 4.66 Å and all at 6.50 Å", "energy_meV_per_magnetic_atom": -0.9}, {"order": "spins opposed in half of the Gd–Gd pairs at 4.66 Å and half at 6.50 Å", "energy_meV_per_magnetic_atom": -0.7}, {"order": "parallel spins", "energy_meV_per_magnetic_atom": 0}]}, "structure": {"cell": {"a": 9.779, "b": 13.711, "c": 8.469, "beta": 124.89}, "sites": [["Sr", "4a", 0, 0.0005, 0], ["Sr", "4a", 0.1027, 0.2484, 0.2142], ["Sr", "4a", 0.3127, 0.181, 0.8472], ["Gd", "4a", 0.0655, 0.429, 0.8516], ["Sb", "4a", 0.2353, 0.3851, 0.6016], ["Sb", "4a", 0.3259, 0.0585, 0.4872], ["Sb", "4a", 0.4267, 0.3091, 0.2232]], "relaxed_in": "r²SCAN+rVV10", "starting_structure": "a guess, made by putting other elements into another crystal's structure, and relaxing or resizing it with learned potentials"}, "ground_state": {"method": "r²SCAN+rVV10", "program": "dft", "energy_above_hull_meV_per_atom": 0}, "notes_on_the_results": {"notes": ["By their coarse meshes of k-points, the list's energies can be several meV off.", "Spins are opposed in all of the Gd–Gd pairs at 4.66 Å and in all at 6.50 Å. The spins form alternating (001) layers, 3.5 Å apart.", "This is the lowest state found from nine collinear starts. The list's distances and energies, per Gd, are from rougher runs with fewer k-points, on the structure relaxed from parallel spins. With the full k-points, and relaxed only where that promised a gain, this state lies 1.2 meV per Gd below parallel spins. Relaxing this order promised next to no gain, so its structure is the one to which the parallel start relaxed. The list leaves out further states, from −0.7 up."]}}